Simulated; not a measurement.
{"series": "Reactions of MoO2F2 in the gas: abstraction at Mo–F", "what_changes": "the other molecule", "about": "These values are gathered from the members' own records, and the series may have further members that aren't given here. A pair of members is compared in the methods that have both. The methods disagree on it if two put it in opposite orders, each by more than any stated margin, and it's otherwise too close to tell if one is within that margin. Signs are counted likewise. A percentage is null where the mean size is within the margin. Agreement between methods doesn't show that they're right.", "quantities": [{"quantity": "the reaction's enthalpy at 298 K, in kJ/mol", "methods_and_checks": ["Single points in def2-TZVPD in PySCF, on ωB97X-D3(BJ) structures (or in a few cases ωB97X-V's) that the learned potential OrbMol-v2 proposed, with harmonic thermal terms. Each is one reaction of free molecules in the gas, which was listed by rule, and the pair may react faster in another way. Against measurements on small molecules, ωB97M-V missed three of our five marks. Its reaction enthalpies are off by 7 kJ/mol on average (8%) in 27 cases with no transition metal, which passed, and by 20 (24%) in 14 with one, which missed. Its 16 rates of abstraction are off threefold on average, which passed. Its 12 other rates are off twentyfold, and their changes between like cases by 106%, which missed. The worst are its only two of transition metals: Ti(NMe2)4 with NH3 is ten million times too slow, for no known reason, and Fe(CO)4 with H2, which changes spin, 20,000 times too fast. Its 20 activation energies are off by 7 kJ/mol (42%), which missed. In that order CCSD(T), which lacks that Ti case, is off by 6%, 16%, elevenfold, eightfold and 21%. Four more cases have no calculated rate. Nearly all the rates are of silanes and germanes, and none is of Mo, W, Ru, Rh or Ir, nor of an exchange between centres, a silylation, an addition to an oxo or a transfer of O."], "members": [{"member": "MoO2F2 + CH3 → MoO2F + CH3F", "note": "Its own record has doubts.", "ωB97M-V": 74.6, "PW6B95-D3(BJ)": 76.2, "PBE0-D3(BJ)": 84.6, "r²SCAN-D4": 120.9}, {"member": "MoO2F2 + H → MoO2F + HF", "ωB97M-V": -22.5, "PW6B95-D3(BJ)": -17.1, "PBE0-D3(BJ)": -11.2, "r²SCAN-D4": 10.8}, {"member": "MoO2F2 + SiCl3 → MoO2F + SiCl3F", "note": "Its own record has doubts.", "ωB97M-V": -108.9, "PW6B95-D3(BJ)": -89.7, "PBE0-D3(BJ)": -79.9, "r²SCAN-D4": -62.4}, {"member": "MoO2F2 + SiH3 → MoO2F + SiH3F", "note": "Its own record has doubts.", "ωB97M-V": -91.1, "PW6B95-D3(BJ)": -79.9, "PBE0-D3(BJ)": -65.9, "r²SCAN-D4": -45.3}], "agreement": {"margin": 4.0, "all methods": {"on_each_member's_sign": {"agree": 3, "disagree": 1}, "on_each_pair's_order": {"agree": 6, "disagree": 0}}, "PW6B95-D3(BJ) against ωB97M-V": {"on_each_member's_sign": {"agree": 4, "disagree": 0}, "on_each_pair's_order": {"agree": 6, "disagree": 0}, "mean_difference": 9.35, "mean_absolute_difference_as_percent_of_the_mean_size": 12.6, "mean_absolute_difference_in_changes_between_members_as_percent_of_their_mean_size": 9.5}, "PBE0-D3(BJ) against ωB97M-V": {"on_each_member's_sign": {"agree": 4, "disagree": 0}, "on_each_pair's_order": {"agree": 6, "disagree": 0}, "mean_difference": 18.9, "mean_absolute_difference_as_percent_of_the_mean_size": 25.4, "mean_absolute_difference_in_changes_between_members_as_percent_of_their_mean_size": 11.5}, "r²SCAN-D4 against ωB97M-V": {"on_each_member's_sign": {"agree": 3, "disagree": 1}, "on_each_pair's_order": {"agree": 6, "disagree": 0}, "mean_difference": 43.0, "mean_absolute_difference_as_percent_of_the_mean_size": 57.9, "mean_absolute_difference_in_changes_between_members_as_percent_of_their_mean_size": 6.5}}}, {"quantity": "the enthalpy of the fastest path's highest saddle over the free reactants at 298 K, in kJ/mol", "methods_and_checks": ["Single points in def2-TZVPD in PySCF, on ωB97X-D3(BJ) structures (or in a few cases ωB97X-V's) that the learned potential OrbMol-v2 proposed, with harmonic thermal terms. Each is one reaction of free molecules in the gas, which was listed by rule, and the pair may react faster in another way. Against measurements on small molecules, ωB97M-V missed three of our five marks. Its reaction enthalpies are off by 7 kJ/mol on average (8%) in 27 cases with no transition metal, which passed, and by 20 (24%) in 14 with one, which missed. Its 16 rates of abstraction are off threefold on average, which passed. Its 12 other rates are off twentyfold, and their changes between like cases by 106%, which missed. The worst are its only two of transition metals: Ti(NMe2)4 with NH3 is ten million times too slow, for no known reason, and Fe(CO)4 with H2, which changes spin, 20,000 times too fast. Its 20 activation energies are off by 7 kJ/mol (42%), which missed. In that order CCSD(T), which lacks that Ti case, is off by 6%, 16%, elevenfold, eightfold and 21%. Four more cases have no calculated rate. Nearly all the rates are of silanes and germanes, and none is of Mo, W, Ru, Rh or Ir, nor of an exchange between centres, a silylation, an addition to an oxo or a transfer of O."], "members": [{"member": "MoO2F2 + CH3 → MoO2F + CH3F", "note": "Its own record has doubts.", "ωB97M-V": 105.7, "PW6B95-D3(BJ)": 84.4, "PBE0-D3(BJ)": 91.2, "r²SCAN-D4": 85.6}, {"member": "MoO2F2 + H → MoO2F + HF", "ωB97M-V": 55.3, "PW6B95-D3(BJ)": 51.0, "PBE0-D3(BJ)": 50.1, "r²SCAN-D4": 39.9}, {"member": "MoO2F2 + SiCl3 → MoO2F + SiCl3F", "note": "Its own record has doubts.", "ωB97M-V": 1.1, "PW6B95-D3(BJ)": -1.5, "PBE0-D3(BJ)": 1.7, "r²SCAN-D4": 2.2}, {"member": "MoO2F2 + SiH3 → MoO2F + SiH3F", "note": "Its own record has doubts.", "ωB97M-V": -14.1, "PW6B95-D3(BJ)": -18.6, "PBE0-D3(BJ)": -13.2, "r²SCAN-D4": -10.4}], "agreement": {"margin": 4.0, "all methods": {"on_each_member's_sign": {"agree": 3, "disagree": 0, "too_close_to_tell": 1}, "on_each_pair's_order": {"agree": 6, "disagree": 0}}, "PW6B95-D3(BJ) against ωB97M-V": {"on_each_member's_sign": {"agree": 3, "disagree": 0, "too_close_to_tell": 1}, "on_each_pair's_order": {"agree": 6, "disagree": 0}, "mean_difference": -8.17, "mean_absolute_difference_as_percent_of_the_mean_size": 18.6, "mean_absolute_difference_in_changes_between_members_as_percent_of_their_mean_size": 13.6}, "PBE0-D3(BJ) against ωB97M-V": {"on_each_member's_sign": {"agree": 3, "disagree": 0, "too_close_to_tell": 1}, "on_each_pair's_order": {"agree": 6, "disagree": 0}, "mean_difference": -4.55, "mean_absolute_difference_as_percent_of_the_mean_size": 12.0, "mean_absolute_difference_in_changes_between_members_as_percent_of_their_mean_size": 12.6}, "r²SCAN-D4 against ωB97M-V": {"on_each_member's_sign": {"agree": 3, "disagree": 0, "too_close_to_tell": 1}, "on_each_pair's_order": {"agree": 6, "disagree": 0}, "mean_difference": -7.68, "mean_absolute_difference_as_percent_of_the_mean_size": 22.9, "mean_absolute_difference_in_changes_between_members_as_percent_of_their_mean_size": 21.3}}}]}